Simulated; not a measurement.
{"series": "Wet etching by HO₂⁻, as an oxidant, with 3 further water molecules: MH–H with two M′H₃ groups", "what_changes": "the elements M and M′", "about": "These values are gathered from the members' own records, and the series may have further members that aren't given here. A pair of members is compared in the methods that have both. The methods disagree on it if two put it in opposite orders, each by more than any stated margin, and it's otherwise too close to tell if one is within that margin. Signs are counted likewise. A percentage is null where the mean size is within the margin. Agreement between methods doesn't show that they're right.", "quantities": [{"quantity": "the free-energy barrier at 25 °C, in kJ/mol, as the largest rise from the separate reactants, their complex or an intermediate", "methods_and_checks": ["Each cluster is a free molecule, whose name gives the bond that breaks after a dash, or as atoms 1 and 2 of its SMILES, and one step's rate isn't a film's etch rate. The functionals' values are def2-TZVPD single points by PySCF 2.15.1, in SMD water unless another continuum is named, on B3LYP-D4's structures, which a learned potential proposed, and with B3LYP-D4's vibrations. Any CCSD(T) is Psi4 1.11's DLPNO, with MP2's correction to the basis limit and ωB97M-V's solvation. The separate reactants are the cluster alone, and the etchant with its waters, each at 1 mol/L but for water, which is pure. Every method's barrier is along the path whose top is the lowest found by ωB97M-V, though it may start from a minimum beside that path, and every method's highest free energy is on that same path, which needn't be the lowest by the other methods. These calculations missed their check against measurements. ωB97M-V's barriers are 13 kJ/mol (17%) off on average for molecules in water, and order 49 of 53 clearly different pairs rightly, but its differences are about as far off as the measured ones are large. Against films' etch rates it's 27 kJ/mol (30%) off for Si, Ge and their compounds, and 44 (54%) too low for metals' oxides. It orders only 24 of 35 clear pairs of films rightly, and wrongly makes nitride faster than silica in dilute HF, and Ge slower than Si in H₂O₂.", "In our oxidations by peroxides, ωB97M-V is on average 14 kJ/mol (about 12% of the barrier) above CCSD(T) at 100 highest saddles whose O–O is over 1.7 Å, by up to 49, but on average level with it at 292 shorter ones. So a barrier with a long O–O is probably too high, and its choice between two mechanisms with unlike O–O lengths is unreliable.", "The products' complex is the lowest oxidised form that was found, which may lie further steps beyond the last saddle."], "members": [{"member": "SiH(SiH₃)₂–H", "note": "Oxidation in several steps.", "ωB97M-V": 98.9, "PBE0-D3(BJ)": 82.1, "r²SCAN-D4": 50.6, "LC-ωPBE-D3(BJ)": 123.2, "CCSD(T)": 85.2, "ωB97M-V in C-PCM": 91.5}, {"member": "SiH(GeH₃)₂–H", "note": "Oxidation in several steps.", "ωB97M-V": 101.5, "PBE0-D3(BJ)": 85.4, "r²SCAN-D4": 52.4, "LC-ωPBE-D3(BJ)": 128.7, "ωB97M-V in C-PCM": 91.6}, {"member": "GeH(SiH₃)₂–H", "note": "Oxidation in one step.", "ωB97M-V": 144.7, "PBE0-D3(BJ)": 121.4, "r²SCAN-D4": 90.5, "LC-ωPBE-D3(BJ)": 169.1, "ωB97M-V in C-PCM": 154.7}, {"member": "GeH(GeH₃)₂–H", "note": "Oxidation in one step. Its record lists a doubt.", "ωB97M-V": 146.9, "PBE0-D3(BJ)": 121.6, "r²SCAN-D4": 85.7, "LC-ωPBE-D3(BJ)": 173.0, "CCSD(T)": 121.4, "ωB97M-V in C-PCM": 155.1}], "agreement": {"margin": 4.0, "all methods": {"on_each_member's_sign": {"agree": 4, "disagree": 0}, "on_each_pair's_order": {"agree": 4, "disagree": 0, "too_close_to_tell": 2}}, "PBE0-D3(BJ) against ωB97M-V": {"on_each_member's_sign": {"agree": 4, "disagree": 0}, "on_each_pair's_order": {"agree": 4, "disagree": 0, "too_close_to_tell": 2}, "mean_difference": -20.4, "mean_absolute_difference_as_percent_of_the_mean_size": 16.6, "mean_absolute_difference_in_changes_between_members_as_percent_of_their_mean_size": 18.2}, "r²SCAN-D4 against ωB97M-V": {"on_each_member's_sign": {"agree": 4, "disagree": 0}, "on_each_pair's_order": {"agree": 4, "disagree": 0, "too_close_to_tell": 2}, "mean_difference": -53.2, "mean_absolute_difference_as_percent_of_the_mean_size": 43.3, "mean_absolute_difference_in_changes_between_members_as_percent_of_their_mean_size": 23.4}, "LC-ωPBE-D3(BJ) against ωB97M-V": {"on_each_member's_sign": {"agree": 4, "disagree": 0}, "on_each_pair's_order": {"agree": 4, "disagree": 0, "too_close_to_tell": 2}, "mean_difference": 25.5, "mean_absolute_difference_as_percent_of_the_mean_size": 20.7, "mean_absolute_difference_in_changes_between_members_as_percent_of_their_mean_size": 5.6}, "ωB97M-V in C-PCM against ωB97M-V": {"on_each_member's_sign": {"agree": 4, "disagree": 0}, "on_each_pair's_order": {"agree": 4, "disagree": 0, "too_close_to_tell": 2}, "mean_difference": 0.225, "mean_absolute_difference_as_percent_of_the_mean_size": 7.2, "mean_absolute_difference_in_changes_between_members_as_percent_of_their_mean_size": 40.2}, "CCSD(T) against ωB97M-V": {"on_each_member's_sign": {"agree": 2, "disagree": 0}, "on_each_pair's_order": {"agree": 1, "disagree": 0}, "mean_difference": -19.6, "mean_absolute_difference_as_percent_of_the_mean_size": 15.9, "mean_absolute_difference_in_changes_between_members_as_percent_of_their_mean_size": 24.6}}}, {"quantity": "the path's highest free energy above the separate reactants at 25 °C, in kJ/mol", "methods_and_checks": ["Each cluster is a free molecule, whose name gives the bond that breaks after a dash, or as atoms 1 and 2 of its SMILES, and one step's rate isn't a film's etch rate. The functionals' values are def2-TZVPD single points by PySCF 2.15.1, in SMD water unless another continuum is named, on B3LYP-D4's structures, which a learned potential proposed, and with B3LYP-D4's vibrations. Any CCSD(T) is Psi4 1.11's DLPNO, with MP2's correction to the basis limit and ωB97M-V's solvation. The separate reactants are the cluster alone, and the etchant with its waters, each at 1 mol/L but for water, which is pure. Every method's barrier is along the path whose top is the lowest found by ωB97M-V, though it may start from a minimum beside that path, and every method's highest free energy is on that same path, which needn't be the lowest by the other methods. These calculations missed their check against measurements. ωB97M-V's barriers are 13 kJ/mol (17%) off on average for molecules in water, and order 49 of 53 clearly different pairs rightly, but its differences are about as far off as the measured ones are large. Against films' etch rates it's 27 kJ/mol (30%) off for Si, Ge and their compounds, and 44 (54%) too low for metals' oxides. It orders only 24 of 35 clear pairs of films rightly, and wrongly makes nitride faster than silica in dilute HF, and Ge slower than Si in H₂O₂.", "In our oxidations by peroxides, ωB97M-V is on average 14 kJ/mol (about 12% of the barrier) above CCSD(T) at 100 highest saddles whose O–O is over 1.7 Å, by up to 49, but on average level with it at 292 shorter ones. So a barrier with a long O–O is probably too high, and its choice between two mechanisms with unlike O–O lengths is unreliable.", "The products' complex is the lowest oxidised form that was found, which may lie further steps beyond the last saddle."], "members": [{"member": "SiH(SiH₃)₂–H", "ωB97M-V": 98.9, "PBE0-D3(BJ)": 82.1, "r²SCAN-D4": 50.6, "LC-ωPBE-D3(BJ)": 123.2, "CCSD(T)": 85.2, "ωB97M-V in C-PCM": 91.5}, {"member": "SiH(GeH₃)₂–H", "ωB97M-V": 101.5, "PBE0-D3(BJ)": 85.4, "r²SCAN-D4": 52.4, "LC-ωPBE-D3(BJ)": 128.7, "ωB97M-V in C-PCM": 91.6}, {"member": "GeH(SiH₃)₂–H", "ωB97M-V": 144.7, "PBE0-D3(BJ)": 121.4, "r²SCAN-D4": 90.5, "LC-ωPBE-D3(BJ)": 169.1, "ωB97M-V in C-PCM": 154.7}, {"member": "GeH(GeH₃)₂–H", "ωB97M-V": 146.9, "PBE0-D3(BJ)": 121.6, "r²SCAN-D4": 85.7, "LC-ωPBE-D3(BJ)": 173.0, "CCSD(T)": 121.4, "ωB97M-V in C-PCM": 155.1}], "agreement": {"margin": 4.0, "all methods": {"on_each_member's_sign": {"agree": 4, "disagree": 0}, "on_each_pair's_order": {"agree": 4, "disagree": 0, "too_close_to_tell": 2}}, "PBE0-D3(BJ) against ωB97M-V": {"on_each_member's_sign": {"agree": 4, "disagree": 0}, "on_each_pair's_order": {"agree": 4, "disagree": 0, "too_close_to_tell": 2}, "mean_difference": -20.4, "mean_absolute_difference_as_percent_of_the_mean_size": 16.6, "mean_absolute_difference_in_changes_between_members_as_percent_of_their_mean_size": 18.2}, "r²SCAN-D4 against ωB97M-V": {"on_each_member's_sign": {"agree": 4, "disagree": 0}, "on_each_pair's_order": {"agree": 4, "disagree": 0, "too_close_to_tell": 2}, "mean_difference": -53.2, "mean_absolute_difference_as_percent_of_the_mean_size": 43.3, "mean_absolute_difference_in_changes_between_members_as_percent_of_their_mean_size": 23.4}, "LC-ωPBE-D3(BJ) against ωB97M-V": {"on_each_member's_sign": {"agree": 4, "disagree": 0}, "on_each_pair's_order": {"agree": 4, "disagree": 0, "too_close_to_tell": 2}, "mean_difference": 25.5, "mean_absolute_difference_as_percent_of_the_mean_size": 20.7, "mean_absolute_difference_in_changes_between_members_as_percent_of_their_mean_size": 5.6}, "ωB97M-V in C-PCM against ωB97M-V": {"on_each_member's_sign": {"agree": 4, "disagree": 0}, "on_each_pair's_order": {"agree": 4, "disagree": 0, "too_close_to_tell": 2}, "mean_difference": 0.225, "mean_absolute_difference_as_percent_of_the_mean_size": 7.2, "mean_absolute_difference_in_changes_between_members_as_percent_of_their_mean_size": 40.2}, "CCSD(T) against ωB97M-V": {"on_each_member's_sign": {"agree": 2, "disagree": 0}, "on_each_pair's_order": {"agree": 1, "disagree": 0}, "mean_difference": -19.6, "mean_absolute_difference_as_percent_of_the_mean_size": 15.9, "mean_absolute_difference_in_changes_between_members_as_percent_of_their_mean_size": 24.6}}}]}